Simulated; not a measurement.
{"series": "OH replaced by X (2.0 per nm², or 1/3 for each (1×1) cell of the unreconstructed face), on GaN(10-10), with one OH on each top Ga and one H on each top N", "what_changes": "the halogen X", "about": "These values are gathered from the members' own records, and the series may have further members that aren't given here. A pair of members is compared in the methods that have both. The methods disagree on it if two put it in opposite orders, each by more than any stated margin, and it's otherwise too close to tell if one is within that margin. Signs are counted likewise. A percentage is null where the mean size is within the margin. Agreement between methods doesn't show that they're right.", "quantities": [{"quantity": "the mean energy of OH(surface) + HX(g) → X(surface) + H₂O(g), in eV", "methods_and_checks": ["r²SCAN+rVV10, on the lowest structures that a search on learned potentials and DFT's relaxations found. A mean or a change counts from the starting surface. RPBE, rev-vdW-DF2 and HSE06 are single points on the r²SCAN+rVV10 structures and lattice, and of those only rev-vdW-DF2 has dispersion. The cell keeps the untreated lattice, so a modified layer can be strained. Energies have no zero-point, thermal or spin–orbit terms, and none is a barrier. These values haven't been checked against measurements."], "members": [{"member": "F", "note": "The added atoms lie on the surface, and break none of its back bonds.", "r²SCAN+rVV10": -0.27, "RPBE": -0.33, "rev-vdW-DF2": -0.23, "HSE06": -0.29}, {"member": "Cl", "note": "The added atoms lie on the surface, and break none of its back bonds.", "r²SCAN+rVV10": -0.55, "RPBE": -0.44, "rev-vdW-DF2": -0.52, "HSE06": -0.53}, {"member": "Br", "note": "The added atoms lie on the surface, and break none of its back bonds.", "r²SCAN+rVV10": -0.66, "RPBE": -0.5, "rev-vdW-DF2": -0.62, "HSE06": -0.61}], "agreement": {"margin": 0.03, "all methods": {"on_each_member's_sign": {"agree": 3, "disagree": 0}, "on_each_pair's_order": {"agree": 3, "disagree": 0}}, "RPBE against r²SCAN+rVV10": {"on_each_member's_sign": {"agree": 3, "disagree": 0}, "on_each_pair's_order": {"agree": 3, "disagree": 0}, "mean_difference": 0.07, "mean_absolute_difference_as_percent_of_the_mean_size": 22.3, "mean_absolute_difference_in_changes_between_members_as_percent_of_their_mean_size": 56.4}, "rev-vdW-DF2 against r²SCAN+rVV10": {"on_each_member's_sign": {"agree": 3, "disagree": 0}, "on_each_pair's_order": {"agree": 3, "disagree": 0}, "mean_difference": 0.0367, "mean_absolute_difference_as_percent_of_the_mean_size": 7.4, "mean_absolute_difference_in_changes_between_members_as_percent_of_their_mean_size": 2.6}, "HSE06 against r²SCAN+rVV10": {"on_each_member's_sign": {"agree": 3, "disagree": 0}, "on_each_pair's_order": {"agree": 3, "disagree": 0}, "mean_difference": 0.0167, "mean_absolute_difference_as_percent_of_the_mean_size": 6.1, "mean_absolute_difference_in_changes_between_members_as_percent_of_their_mean_size": 17.9}}}, {"quantity": "the rise of the vacuum level over the slab's inside, in eV", "methods_and_checks": ["r²SCAN+rVV10, on the lowest structures that a search on learned potentials and DFT's relaxations found. A mean or a change counts from the starting surface. RPBE, rev-vdW-DF2 and HSE06 are single points on the r²SCAN+rVV10 structures and lattice, and of those only rev-vdW-DF2 has dispersion. The cell keeps the untreated lattice, so a modified layer can be strained. Energies have no zero-point, thermal or spin–orbit terms, and none is a barrier. These values haven't been checked against measurements."], "members": [{"member": "F", "r²SCAN+rVV10": 0.47, "RPBE": 0.45, "rev-vdW-DF2": 0.45, "HSE06": 0.48}, {"member": "Cl", "r²SCAN+rVV10": 0.52, "RPBE": 0.51, "rev-vdW-DF2": 0.49, "HSE06": 0.52}, {"member": "Br", "r²SCAN+rVV10": 0.49, "RPBE": 0.47, "rev-vdW-DF2": 0.45, "HSE06": 0.49}], "agreement": {"margin": 0.03, "all methods": {"on_each_member's_sign": {"agree": 3, "disagree": 0}, "on_each_pair's_order": {"agree": 1, "disagree": 0, "too_close_to_tell": 2}}, "RPBE against r²SCAN+rVV10": {"on_each_member's_sign": {"agree": 3, "disagree": 0}, "on_each_pair's_order": {"agree": 1, "disagree": 0, "too_close_to_tell": 2}, "mean_difference": -0.0167, "mean_absolute_difference_as_percent_of_the_mean_size": 3.4, "mean_absolute_difference_in_changes_between_members_as_percent_of_their_mean_size": 20.0}, "rev-vdW-DF2 against r²SCAN+rVV10": {"on_each_member's_sign": {"agree": 3, "disagree": 0}, "on_each_pair's_order": {"agree": 1, "disagree": 0, "too_close_to_tell": 2}, "mean_difference": -0.03, "mean_absolute_difference_as_percent_of_the_mean_size": 6.1, "mean_absolute_difference_in_changes_between_members_as_percent_of_their_mean_size": 40.0}, "HSE06 against r²SCAN+rVV10": {"on_each_member's_sign": {"agree": 3, "disagree": 0}, "on_each_pair's_order": {"agree": 1, "disagree": 0, "too_close_to_tell": 2}, "mean_difference": 0.00333, "mean_absolute_difference_as_percent_of_the_mean_size": 0.7, "mean_absolute_difference_in_changes_between_members_as_percent_of_their_mean_size": 20.0}}}]}